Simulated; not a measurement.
{"series": "Conducting aluminides", "what_changes": "the compound", "about": "These values are gathered from the members' own records, and the series may have further members that aren't given here. A pair of members is compared in the methods that have both. The methods disagree on it if two put it in opposite orders, each by more than any stated margin, and it's otherwise too close to tell if one is within that margin. Signs are counted likewise. A percentage is null where the mean size is within the margin. Agreement between methods doesn't show that they're right.", "quantities": [{"quantity": "the static energy of formation from the solid elements, in eV an atom", "methods_and_checks": ["Exact exchange with the random phase approximation (RPA) on PBEsol's orbitals, in the DFT code, on rev-vdW-DF2's structures, with a screening cutoff of 400 eV whose convergence wasn't tested. Fermi–Dirac smearing of 0.1 eV is roughly taken out by the mean of the energy and the free energy, which wasn't tested against narrower widths. The RPA's values haven't been checked against measurements. The functionals beside it: Plane-wave PAW DFT, with no Hubbard U or spin–orbit coupling. rev-vdW-DF2 made the structures, and the other functionals are single points on those. Each energy had a search for lower electronic states, and is extrapolated to no smearing. optB88-vdW is close kin to rev-vdW-DF2, so their agreement shows little, and RPBE has no dispersion, which leaves layered and molecular crystals strained or unbound."], "members": [{"member": "Al3Sc in Pm-3m (221)", "note": "r²SCAN+rVV10's value counts from a magnetic state of Sc, which has no moment in rev-vdW-DF2.", "RPA": -0.457, "rev-vdW-DF2": -0.48, "r²SCAN+rVV10": -0.496, "optB88-vdW": -0.487, "RPBE": -0.44}, {"member": "Al3Ta in I4/mmm (139)", "RPA": -0.349, "rev-vdW-DF2": -0.316, "r²SCAN+rVV10": -0.367, "optB88-vdW": -0.321, "RPBE": -0.311}, {"member": "Al3Ti in I4/mmm (139)", "RPA": -0.409, "rev-vdW-DF2": -0.403, "r²SCAN+rVV10": -0.441, "optB88-vdW": -0.404, "RPBE": -0.391}, {"member": "CoAl in Pm-3m (221)", "note": "It's counted from ferromagnetic Co, for which the RPA is more doubtful.", "RPA": -0.572, "rev-vdW-DF2": -0.607, "r²SCAN+rVV10": -0.536, "optB88-vdW": -0.612, "RPBE": -0.559}, {"member": "CuAl2 in I4/mcm (140)", "RPA": -0.144, "rev-vdW-DF2": -0.166, "r²SCAN+rVV10": -0.157, "optB88-vdW": -0.169, "RPBE": -0.155}, {"member": "IrAl in Pm-3m (221)", "RPA": -0.999, "rev-vdW-DF2": -0.927, "r²SCAN+rVV10": -1.019, "optB88-vdW": -0.95, "RPBE": -0.92}, {"member": "NiAl in Pm-3m (221)", "note": "It's counted from ferromagnetic Ni, for which the RPA is more doubtful.", "RPA": -0.613, "rev-vdW-DF2": -0.659, "r²SCAN+rVV10": -0.668, "optB88-vdW": -0.657, "RPBE": -0.636}, {"member": "RhAl in Pm-3m (221)", "RPA": -1.125, "rev-vdW-DF2": -1.07, "r²SCAN+rVV10": -1.155, "optB88-vdW": -1.075, "RPBE": -1.064}, {"member": "RuAl in Pm-3m (221)", "RPA": -0.674, "rev-vdW-DF2": -0.629, "r²SCAN+rVV10": -0.699, "optB88-vdW": -0.649, "RPBE": -0.633}, {"member": "TiAl in P4/mmm (123)", "RPA": -0.424, "rev-vdW-DF2": -0.414, "r²SCAN+rVV10": -0.457, "optB88-vdW": -0.418, "RPBE": -0.401}], "agreement": {"margin": 0.01, "all methods": {"on_each_member's_sign": {"agree": 10, "disagree": 0}, "on_each_pair's_order": {"agree": 43, "disagree": 1, "too_close_to_tell": 1}}, "rev-vdW-DF2 against RPA": {"on_each_member's_sign": {"agree": 10, "disagree": 0}, "on_each_pair's_order": {"agree": 44, "disagree": 1}, "mean_difference": 0.0095, "mean_absolute_difference_as_percent_of_the_mean_size": 6.0, "mean_absolute_difference_in_changes_between_members_as_percent_of_their_mean_size": 14.3}, "r²SCAN+rVV10 against RPA": {"on_each_member's_sign": {"agree": 10, "disagree": 0}, "on_each_pair's_order": {"agree": 45, "disagree": 0}, "mean_difference": -0.0229, "mean_absolute_difference_as_percent_of_the_mean_size": 5.2, "mean_absolute_difference_in_changes_between_members_as_percent_of_their_mean_size": 7.3}, "optB88-vdW against RPA": {"on_each_member's_sign": {"agree": 10, "disagree": 0}, "on_each_pair's_order": {"agree": 44, "disagree": 0, "too_close_to_tell": 1}, "mean_difference": 0.0024, "mean_absolute_difference_as_percent_of_the_mean_size": 5.2, "mean_absolute_difference_in_changes_between_members_as_percent_of_their_mean_size": 12.4}, "RPBE against RPA": {"on_each_member's_sign": {"agree": 10, "disagree": 0}, "on_each_pair's_order": {"agree": 43, "disagree": 0, "too_close_to_tell": 2}, "mean_difference": 0.0256, "mean_absolute_difference_as_percent_of_the_mean_size": 5.6, "mean_absolute_difference_in_changes_between_members_as_percent_of_their_mean_size": 10.6}}}]}